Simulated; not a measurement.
{"title": "Ordered monolayers of R–PO(OH)₂ (R = butyl) on bare Cu(100)", "method": "Plane-wave PAW DFT in VASP 6.6.1, at 0 K with no vibrations. rev-vdW-DF2 relaxed the structures, and r²SCAN+rVV10, optB88-vdW and BEEF-vdW are single points on those. The three vdW-DFs use VASP's recommended PAW datasets at 500 eV, and r²SCAN+rVV10 harder ones at 600 eV. The single points have real-space projectors, a dipole correction and on a metal a finer mesh of k-points than the relaxations. Smearing is Gaussian, of 0.15 eV on a metal and otherwise 0.03, and energies are extrapolated to none. At each density, rigid molecules with extended chains were packed from random starts, the learned potential PET-MAD-S with D3 relaxed and varied the best of those, and DFT relaxed the lowest few. The free molecule is the lowest of up to four conformers, with its chain extended. A second search on the potential began from the lowest arrangements of the heads and their protons that it had found with ethyl tails.", "known_errors": "This kind of calculation missed our marks against measured monolayers, each of which was compared at its measured density, or else at the one with the lowest energy per molecule. For 33 layers the change of work function was off by 0.5 to 0.6 eV (69 to 87%, by the functional), mostly too negative, which is about as poor as guessing one value. Only 8 of those were measured from a clean face, and there rev-vdW-DF2 was off by 0.4 eV (56%). The tilts of 22 were off by 23° (109%), mostly too large. The thicknesses of 13 were off by 18%, and the densities of 18 by 19%, both mostly too small. The energies are unchecked. A second, harder search of 55 random layers found a packing over 0.1 eV lower for 3 of them, by up to 0.3 eV (16%). It moved their changes of work function, which depend strongly on the packing, by about 0.14 eV (12%) on average, and by up to 1.6 eV. Finer k-points moved 16 layers' energies by at most 0.02 eV (0.3% on average). The layer is a perfect crystal with at most three molecules in its cell, on a flat face. So small a cell can space the heads unevenly, which overstates a layer's crowding. A real layer has disordered chains, domains and pinholes, and may rebuild the face, as thiolates do on Cu, Ag and Au by binding adatoms. The search started from the stated form of the head, with acidic protons free to move, so another form may be lower. No barrier to forming the layer, or to its falling apart, was calculated. The energies leave out the entropy that a gas loses on binding, and any solvent, so they don't by themselves say which density forms. ", "face": {"name": "bare Cu(100)", "made": "The slab was cut from the bulk crystal, with 4 atomic layers. The lowest 2 are held at the bulk's places. It keeps the lattice constants of r²SCAN+rVV10, and was relaxed again in each layer's own cell."}, "molecule": {"formula": "C₄H₁₁O₃P", "smiles": "OP(=O)(O)CCCC", "R": "butyl"}, "equation": "R–PO(OH)₂ → RPO₃H* + ½ H₂", "notation": "* marks what is on the face, and a negative energy is downhill from the clean face and the gas. A tilt is from the face's normal, and the thickness runs from the clean face's highest atom to each molecule's highest, both other than H, and is averaged over the cell's molecules. The change of work function is that of the vacuum level over the face, against that under the slab.", "layers": [{"molecules_per_nm²": 5.26, "area_per_molecule_Å²": 19.0, "molecules_in_the_cell": 2, "k_points": "8×6", "energy_of_the_equation_per_molecule_eV": {"rev-vdW-DF2": -1.96, "r²SCAN+rVV10": -2.27, "optB88-vdW": -2.23, "BEEF-vdW": -1.4}, "energy_per_area_in_rev-vdW-DF2_eV_per_nm²": -10.3, "change_of_work_function_eV": {"rev-vdW-DF2": -0.88, "r²SCAN+rVV10": -0.9, "optB88-vdW": -0.83, "BEEF-vdW": -0.7}, "work_function_of_the_clean_slab_eV": {"rev-vdW-DF2": 4.81, "r²SCAN+rVV10": 4.66, "optB88-vdW": 4.84, "BEEF-vdW": 4.74}, "tilt_of_each_tail_degrees": [7, 22], "thickness_Å": 8.1, "gauche_bonds_within_the_cell's_tails": 0, "each_molecule's_bonds_to_the_face_Å": ["O–Cu 1.95", "O–Cu 2.04, O–Cu 2.04, O–Cu 2.06, O–Cu 2.06"], "packings_relaxed_with_the_potential": 234, "DFT's_other_packings_above_it_eV_per_molecule": [0.15, 0.16, 0.27, 0.31], "doubts": ["Some of these results are doubtful; see the notes after them."], "notes_on_the_results": {"doubts": ["A proton has passed between the cell's heads, which hold 0 and 2 acidic H, so the equation gives only their average form."]}}, {"molecules_per_nm²": 4.51, "area_per_molecule_Å²": 22.2, "molecules_in_the_cell": 2, "k_points": "5×7", "energy_of_the_equation_per_molecule_eV": {"rev-vdW-DF2": -1.98, "r²SCAN+rVV10": -2.32, "optB88-vdW": -2.25, "BEEF-vdW": -1.47}, "energy_per_area_in_rev-vdW-DF2_eV_per_nm²": -8.9, "change_of_work_function_eV": {"rev-vdW-DF2": -0.96, "r²SCAN+rVV10": -0.98, "optB88-vdW": -0.91, "BEEF-vdW": -0.78}, "work_function_of_the_clean_slab_eV": {"rev-vdW-DF2": 4.81, "r²SCAN+rVV10": 4.65, "optB88-vdW": 4.83, "BEEF-vdW": 4.73}, "tilt_of_each_tail_degrees": [41, 35], "thickness_Å": 7.2, "gauche_bonds_within_the_cell's_tails": 0, "each_molecule's_bonds_to_the_face_Å": ["O–Cu 1.98, O–Cu 2.04", "O–Cu 2.05, O–Cu 2.10, O–Cu 2.14, O–Cu 2.40"], "packings_relaxed_with_the_potential": 240, "DFT's_other_packings_above_it_eV_per_molecule": [0.17, 0.17]}, {"molecules_per_nm²": 3.94, "area_per_molecule_Å²": 25.4, "molecules_in_the_cell": 1, "k_points": "8×9", "energy_of_the_equation_per_molecule_eV": {"rev-vdW-DF2": -1.89, "r²SCAN+rVV10": -2.19, "optB88-vdW": -2.16, "BEEF-vdW": -1.45}, "energy_per_area_in_rev-vdW-DF2_eV_per_nm²": -7.4, "change_of_work_function_eV": {"rev-vdW-DF2": -1.32, "r²SCAN+rVV10": -1.34, "optB88-vdW": -1.23, "BEEF-vdW": -1.14}, "work_function_of_the_clean_slab_eV": {"rev-vdW-DF2": 4.82, "r²SCAN+rVV10": 4.66, "optB88-vdW": 4.82, "BEEF-vdW": 4.73}, "tilt_of_each_tail_degrees": [48], "thickness_Å": 6.7, "gauche_bonds_within_the_cell's_tails": 0, "each_molecule's_bonds_to_the_face_Å": ["O–Cu 2.03, O–Cu 2.13, O–Cu 2.17"], "packings_relaxed_with_the_potential": 220, "DFT's_other_packings_above_it_eV_per_molecule": [0.04, 0.05]}], "between_the_densities": {"molecules_per_nm²_with_the_lowest_energy_per_molecule": {"rev-vdW-DF2": 4.51, "r²SCAN+rVV10": 4.51, "optB88-vdW": 4.51, "BEEF-vdW": 4.51}, "one_density_is_within_0.05_eV_of_the_lowest_in_every_method": true, "energy_of_each_added_molecule_eV": {"from 3.94 to 4.51 per nm²": {"rev-vdW-DF2": -2.6, "r²SCAN+rVV10": -3.2, "optB88-vdW": -2.9, "BEEF-vdW": -1.6}, "from 4.51 to 5.26 per nm²": {"rev-vdW-DF2": -1.8, "r²SCAN+rVV10": -1.9, "optB88-vdW": -2.1, "BEEF-vdW": -1.0}}, "note": "An added molecule's energy is a small difference between two layers, which magnifies their errors several times."}, "structure_of_one_layer": {"molecules_per_nm²": 4.51, "cell_Å": [[-7.552, 2.518, 0.0], [-2.518, -5.035, 0.0], [0.0, 0.0, 36.0]], "atoms_Å": ["Cu -6.29 -1.26 1.00 held", "Cu -5.04 0.00 2.78 held", "Cu -3.78 1.25 4.62", "Cu -5.02 -2.51 6.43", "Cu -6.29 1.26 1.00 held", "Cu -7.55 -2.52 2.78 held", "Cu -6.29 -1.26 4.67", "Cu -5.03 -0.02 6.47", "Cu -3.78 -1.26 1.00 held", "Cu -2.52 0.00 2.78 held", "Cu -3.77 -3.76 4.62", "Cu -2.53 -2.53 6.48", "Cu -3.78 1.26 1.00 held", "Cu -5.04 -2.52 2.78 held", "Cu -3.78 -1.25 4.66", "Cu -2.49 -0.01 6.46", "Cu -1.26 -1.26 1.00 held", "Cu 0.00 0.00 2.78 held", "Cu -8.79 -1.24 4.64", "Cu -7.54 0.01 6.49", "Cu -3.78 -3.78 1.00 held", "Cu -2.52 -2.52 2.78 held", "Cu -1.28 -1.27 4.64", "Cu 0.00 -0.00 6.34", "Cu -8.81 -1.26 1.00 held", "Cu -7.55 0.00 2.78 held", "Cu -6.30 1.24 4.62", "Cu -7.58 -2.49 6.42", "O -2.56 -2.26 8.44", "P -1.27 -2.22 9.25", "O -0.03 -2.79 8.52", "O -0.96 -0.72 9.71", "C -1.46 -3.20 10.76", "C -2.66 -2.83 11.63", "C -2.89 -3.88 12.73", "C -4.08 -3.56 13.63", "H -1.47 -0.03 9.17", "H -0.52 -3.15 11.32", "H -1.57 -4.23 10.39", "H -3.57 -2.75 11.00", "H -2.51 -1.83 12.09", "H -1.98 -3.97 13.34", "H -3.04 -4.86 12.24", "H -4.24 -4.35 14.38", "H -3.93 -2.61 14.18", "H -5.01 -3.45 13.05", "O -5.04 1.36 8.10", "P -3.80 1.45 9.02", "O -2.50 1.01 8.29", "O -3.63 2.92 9.57", "C -4.03 0.40 10.46", "C -5.16 0.83 11.40", "C -5.36 -0.18 12.54", "C -6.37 0.28 13.58", "H -4.20 3.66 9.12", "H -3.06 0.37 11.00", "H -4.20 -0.62 10.06", "H -6.10 0.94 10.82", "H -4.93 1.83 11.82", "H -4.38 -0.35 13.03", "H -5.66 -1.15 12.10", "H -6.50 -0.48 14.37", "H -6.05 1.22 14.06", "H -7.36 0.47 13.13"]}, "run_times": ["rev-vdW-DF2 relaxation of a molecule in VASP, with the learned potential PET-MAD-S choosing the steps, 4 runs (19 atoms): 325 to 1,616 s each on 32 vCPUs (AMD EPYC).", "single points of a molecule in VASP, in rev-vdW-DF2, optB88-vdW, BEEF-vdW (19 atoms): 177 s on 32 vCPUs (Intel Xeon).", "single points of a molecule in VASP, in r²SCAN+rVV10 (19 atoms): 283 s on 32 vCPUs (AMD EPYC).", "rev-vdW-DF2 relaxation of a molecule in VASP, with the learned potential PET-MAD-S choosing the steps (2 atoms): 160 s on 8 vCPUs (AMD EPYC).", "single points of a molecule in VASP, in rev-vdW-DF2, optB88-vdW, BEEF-vdW (2 atoms): 206 s on 8 vCPUs (AMD EPYC).", "single points of a molecule in VASP, in r²SCAN+rVV10 (2 atoms): 183 s on 8 vCPUs (AMD EPYC).", "search over packings with the learned potential PET-MAD-S and D3, 12 runs (48 to 64 atoms): 271 to 700 s each on 32 vCPUs (AMD EPYC, Intel Xeon).", "rev-vdW-DF2 relaxation in VASP, with the learned potential PET-MAD-S choosing the steps, 9 runs (60 to 64 atoms): 1,006 to 4,449 s each on 32 vCPUs (AMD EPYC, Intel Xeon).", "rev-vdW-DF2 relaxation in VASP, with the learned potential PET-MAD-S choosing the steps, 11 runs (16 to 34 atoms): 518 to 2,243 s each on 16 vCPUs (AMD EPYC, Intel Xeon).", "single points in VASP, in rev-vdW-DF2, optB88-vdW, BEEF-vdW, 2 runs (60 to 64 atoms): 1,946 to 2,225 s each on 32 vCPUs (AMD EPYC).", "single points in VASP, in r²SCAN+rVV10, 6 runs (16 to 64 atoms): 1,314 to 2,653 s each on 32 vCPUs (AMD EPYC, Intel Xeon).", "single points in VASP, in rev-vdW-DF2, with spin, 2 runs (60 to 64 atoms): 779 to 1,046 s each on 32 vCPUs (AMD EPYC, Intel Xeon).", "single points in VASP, in rev-vdW-DF2, optB88-vdW, BEEF-vdW, 6 runs (16 to 34 atoms): 826 to 2,133 s each on 16 vCPUs (AMD EPYC, Intel Xeon).", "search over packings with the learned potential PET-MAD-S and D3, 6 runs (28 to 34 atoms): 141 to 397 s each on 16 vCPUs (AMD EPYC, Intel Xeon).", "single points in VASP, in rev-vdW-DF2, with spin (34 atoms): 836 s on 16 vCPUs (AMD EPYC)."]}